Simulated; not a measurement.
{"material": "R-3c AlF₃(01-12) on I-42d CuBS₂(101)", "family": "junctions of semiconductors and insulators", "design": {"substrate": "CuBS2", "film": "AlF3", "fit": 1}, "method": "One abrupt interface between two stoichiometric slabs in vacuum, at 0 K, with the film strained to the substrate. Indices are on the axes of each space group's standard setting. Each crystal was relaxed beforehand in r²SCAN+rVV10 in VASP. The learned potential PET-MAD ranked its faces and endings, and with D3 chose the arrangement, and but for magnetic metals and some other magnets set the film's thinning and inner displacements and each slab's far face, which DFT holds as they are. r²SCAN+rVV10 in our DFT code (PAW, 480 eV, dipole correction) relaxed up to 6 Å on each side of the interface, and the same atoms of each slab alone, for up to three pairs of endings. The values are those of the pair with the highest work of separation less the cost of its two cuts, which is the potential's less what the bare slabs gain in DFT. Band edges are those of the unstrained bulk crystals in HSE06, plus any spin–orbit shift from r²SCAN in VASP, lined up by the atoms' potentials in each slab's middle, and followed to the interface along any field there.", "check_against_measurements": {"summary": "The valence offsets were compared with published measurements on 103 pairs, whatever face was measured, and the conduction offsets on 40, many of them derived from measured gaps. They were 0.91 and 0.93 eV off (root mean square). Half of the valence offsets were within 0.38 eV, but 19 missed by over 1 eV, and the worst by 3.9 eV. Sorted afterwards, those with a face that is said to be made neutral by a partly filled plane, or with a warning of a field, did no better than predicting no change, and those with a gap of over 6 eV were about 1.2 eV off. The work and the dipole are unchecked. About a fifth of the library was added after this comparison: most of its magnets, ordered alloys and semimetals, every crystal of over 24 atoms, and those with Pr, Nd or a noble gas.", "properties": {"valence offset": {"bar": "missed, with a mean error in a change of 0.92 eV, against a bar of 0.35 and 1.76 for predicting no change", "least_change_taken_as_resolved": "0.95 eV"}, "conduction offset": {"bar": "missed, with a mean error in a change of 0.70 eV, against a bar of 0.35 and 1.42 for predicting no change", "least_change_taken_as_resolved": "0.95 eV"}}}, "known_limit": "Our DFT code often warns that a k-mesh, which is shifted off Γ, lacks the crystal's symmetry. For 107 bulk crystals with that warning, the HSE06 gaps were within 0.1 eV of VASP's. Its effect on the slabs is untested.", "warnings": ["Nothing tests how far the two crystals would react in time, or whether this interface could be grown. Other faces, endings or oxygen contents can give very different values."], "caution": "Some of these results are doubtful; see the notes after them.", "substrate": {"formula": "CuBS2", "space_group": "I-42d", "lattice_lengths_A": [4.974, 4.974, 9.012], "face": "(101)", "cells_in_the_ending": 1, "outer_planes_before_relaxing": "Cu, S at 0.5 Å, Cu at 1.1 Å, S at 1.9 Å", "on_the_relaxed_bare_face": "each element's outermost atom lies at a depth of 0.0 Å for S, 0.1 Å for Cu and 1.8 Å for B", "hse06_gap_eV": 2.74, "r2scan_rvv10_gap_without_spin_orbit_coupling_eV": 1.91, "spin_orbit_coupling_included": true, "bare_ionisation_energy_eV": 5.6, "bare_electron_affinity_eV": 2.87}, "film": {"formula": "AlF3", "space_group": "R-3c", "lattice_lengths_A": [4.795, 4.795, 12.48], "face": "(01-12)", "cells_in_the_ending": 1, "outer_planes_before_relaxing": "F, F₂ at 1.4 Å, Al₂ at 1.7 Å, F₂ at 2.1 Å (the cut goes through a plane of F₂, and leaves it partly filled, with F)", "on_the_relaxed_bare_face": "each element's outermost atom lies at a depth of 0.0 Å for F and 1.6 Å for Al", "note": "The lattice lengths are the unstrained crystal's, and the bare levels the strained film's.", "hse06_gap_eV": 10.75, "r2scan_rvv10_gap_without_spin_orbit_coupling_eV": 9.22, "spin_orbit_coupling_included": false, "bare_ionisation_energy_eV": 13.51, "bare_electron_affinity_eV": 2.76}, "fit": "2 cells of AlF₃(01-12) on 2 of CuBS₂(101), with [2-1-10] along [010], in 51.2 Å² and 176 atoms; the film is strained by +3.7% and +3.0% in the plane and +0.3% along its normal", "values": {"valence_offset_eV": -6.98, "conduction_offset_eV": 1.03, "work_of_separation_J_per_m2": 0.5, "shortest_distance_across_A": 2.09, "interface_dipole_eV": 0.92, "alignment": "straddling (type I), with the lower conduction edge in CuBS₂ and the higher valence edge in CuBS₂"}, "standard_errors": {}, "definitions": {"valence_offset_eV": "The film's valence edge less the substrate's.", "conduction_offset_eV": "The film's conduction edge less the substrate's.", "work_of_separation_J_per_m2": "The energy to part the interface into two relaxed slabs, with the film still strained.", "shortest_distance_across_A": "The shortest distance between an atom of the substrate and one of the film.", "interface_dipole_eV": "How far joining raises the film's levels against the substrate's, from where a common vacuum level puts them."}, "search": ["the learned potential PET-MAD, with D3's dispersion, relaxed 64 placings of 2 pairs of endings, and has a work of separation of 0.56 J/m² for this one", "CuBS₂ ends, before relaxing and in one cell of its face, in Cu, S at 0.5 Å, Cu at 1.1 Å, S at 1.9 Å", "AlF₃ ends, before relaxing and in one cell of its face, in F, F₂ at 1.4 Å, Al₂ at 1.7 Å, F₂ at 2.1 Å (the cut goes through a plane of F₂, and leaves it partly filled, with F)"], "other_endings": ["in the same DFT with CuBS₂ ending in S, B at 0.3 Å, S at 0.9 Å, B at 1.4 Å, which ranks 0.13 J/m² behind: valence offset −6.91 eV, conduction offset +1.10 eV, dipole +0.22 eV and work of separation 0.37 J/m², with a bare ionisation energy of 6.38 eV for CuBS₂ and F–B nearest across (its joined cell's furthest atom, of F, moved 0.80 Å)"], "bonding": "shortest distance across 2.09 Å (F–Cu, the film's atom first); contacts within 1.17 times their covalent radii and 0.7 Å of both atoms' shortest: F–Cu 2.0 per nm² at 2.09 Å", "structure": {"cell_A": [[4.974, 0.0, 0.0], [0.0, 10.294, 0.0], [0.0, 0.0, 56.0]], "symbols": "S B S B S Cu S Cu S B S B S Cu S Cu S B S B S Cu S Cu S B S B S Cu S Cu S B S B S Cu S Cu S B S B S Cu S Cu S B S B S Cu S Cu S B S B S Cu S Cu S B S B S Cu S Cu S B S B S Cu S Cu F F F Al Al F F F F F F Al Al F F F F F F Al Al F F F F F F Al Al F F F F F F Al Al F F F F F F Al Al F F F F F F Al Al F F F F F F Al Al F F F F F F Al Al F F F F F F Al Al F F F F F F Al Al F F F F F F Al Al F F F", "substrate_atoms": 80, "positions_from_the_learned_potential_A": [[1.21, 3.15, 6.63], [0.27, 4.5, 7.44], [3.47, 1.06, 7.26], [2.46, 2.56, 7.93], [3.65, 4.15, 8.27], [4.91, 0.73, 9.0], [1.52, 2.24, 9.59], [0.01, 3.86, 10.08], [3.73, 0.42, 10.9], [2.48, 1.87, 11.22], [3.47, 3.47, 11.75], [2.49, 5.06, 12.3], [1.24, 1.37, 12.61], [0.0, 3.08, 13.38], [1.51, 4.67, 13.93], [2.49, 1.11, 14.47], [3.73, 2.82, 15.25], [2.49, 4.28, 15.56], [0.98, 0.72, 16.11], [0.0, 2.31, 16.65], [1.24, 3.77, 16.96], [2.49, 0.34, 17.74], [3.99, 1.93, 18.28], [2.49, 3.51, 18.83], [1.24, 0.08, 19.6], [0.0, 1.54, 19.92], [0.98, 3.13, 20.46], [0.0, 4.72, 21.01], [3.73, 1.03, 21.32], [2.49, 2.74, 22.09], [4.0, 4.34, 22.64], [4.96, 0.74, 23.18], [1.21, 2.48, 23.94], [4.97, 3.96, 24.28], [3.46, 0.37, 24.81], [2.43, 1.96, 25.36], [3.63, 3.5, 25.64], [0.22, 0.22, 26.15], [1.8, 1.49, 27.1], [0.08, 2.67, 26.94], [3.7, 8.29, 6.63], [2.76, 9.65, 7.44], [0.98, 6.21, 7.26], [4.95, 7.71, 7.93], [1.17, 9.3, 8.27], [2.42, 5.88, 9.0], [4.0, 7.39, 9.59], [2.49, 9.0, 10.08], [1.24, 5.57, 10.9], [4.97, 7.02, 11.22], [0.98, 8.61, 11.75], [0.0, 10.2, 12.3], [3.73, 6.52, 12.61], [2.49, 8.23, 13.38], [3.99, 9.82, 13.93], [0.0, 6.26, 14.47], [1.24, 7.97, 15.25], [0.0, 9.43, 15.56], [3.47, 5.87, 16.11], [2.49, 7.46, 16.65], [3.73, 8.92, 16.96], [0.0, 5.49, 17.74], [1.51, 7.07, 18.28], [0.0, 8.66, 18.83], [3.73, 5.23, 19.6], [2.49, 6.69, 19.92], [3.47, 8.28, 20.46], [2.49, 9.86, 21.01], [1.24, 6.18, 21.32], [0.0, 7.89, 22.09], [1.52, 9.47, 22.63], [2.45, 5.9, 23.19], [3.73, 7.59, 23.96], [2.5, 9.06, 24.25], [1.0, 5.5, 24.88], [4.96, 7.09, 25.4], [1.21, 8.58, 25.61], [2.62, 5.34, 26.49], [4.31, 6.69, 27.18], [2.58, 7.88, 27.15], [4.96, 2.46, 49.37], [3.19, 3.68, 47.9], [3.31, 6.2, 47.91], [4.56, 2.43, 47.76], [2.11, 5.0, 47.42], [0.9, 6.29, 47.37], [0.78, 3.83, 47.35], [2.57, 5.0, 45.75], [4.22, 2.4, 45.89], [0.71, 6.06, 44.38], [1.04, 3.48, 44.37], [2.11, 4.93, 44.04], [4.6, 2.35, 44.11], [3.55, 3.83, 43.79], [3.18, 6.38, 43.76], [0.06, 2.25, 42.34], [1.7, 4.83, 42.34], [3.19, 3.27, 40.91], [3.56, 5.83, 40.89], [4.61, 2.16, 40.6], [2.12, 4.72, 40.6], [1.06, 6.2, 40.32], [0.7, 3.61, 40.29], [2.55, 4.62, 38.87], [4.18, 2.05, 38.87], [0.71, 5.64, 37.44], [1.07, 3.05, 37.42], [2.12, 4.52, 37.13], [4.61, 1.94, 37.14], [3.55, 3.42, 36.85], [3.18, 5.98, 36.82], [0.06, 1.84, 35.4], [1.7, 4.42, 35.4], [3.22, 2.96, 33.92], [3.48, 5.52, 33.91], [4.59, 1.8, 33.7], [2.1, 4.37, 33.64], [0.99, 5.78, 33.35], [0.73, 3.21, 33.35], [2.45, 4.29, 31.82], [4.17, 1.76, 31.94], [0.76, 5.51, 30.34], [0.97, 2.88, 30.26], [2.13, 4.32, 30.02], [4.58, 1.73, 30.26], [3.51, 3.08, 29.78], [3.3, 5.73, 29.9], [1.8, 4.42, 28.34], [4.96, 7.61, 49.37], [3.19, 8.83, 47.9], [3.31, 1.05, 47.91], [4.56, 7.58, 47.76], [2.11, 10.14, 47.42], [0.9, 1.14, 47.37], [0.78, 8.97, 47.35], [2.57, 10.14, 45.75], [4.22, 7.55, 45.89], [0.71, 0.91, 44.38], [1.04, 8.63, 44.37], [2.11, 10.08, 44.04], [4.6, 7.5, 44.11], [3.55, 8.98, 43.79], [3.18, 1.24, 43.76], [0.06, 7.39, 42.34], [1.7, 9.98, 42.34], [3.19, 8.41, 40.91], [3.56, 0.68, 40.89], [4.61, 7.3, 40.6], [2.12, 9.87, 40.6], [1.06, 1.05, 40.32], [0.7, 8.75, 40.29], [2.55, 9.76, 38.87], [4.18, 7.2, 38.87], [0.71, 0.49, 37.44], [1.07, 8.2, 37.42], [2.12, 9.67, 37.13], [4.61, 7.09, 37.14], [3.55, 8.57, 36.85], [3.18, 0.83, 36.82], [0.06, 6.99, 35.4], [1.7, 9.57, 35.4], [3.23, 8.12, 33.93], [3.47, 0.4, 33.93], [4.6, 6.95, 33.69], [2.1, 9.52, 33.67], [0.98, 0.64, 33.35], [0.74, 8.36, 33.35], [2.49, 9.53, 31.88], [4.18, 6.89, 31.95], [0.79, 0.39, 30.3], [1.02, 7.99, 30.47], [2.15, 9.43, 30.12], [4.61, 6.88, 30.25], [3.58, 8.29, 29.94], [3.34, 0.55, 29.8], [1.77, 9.2, 28.48]], "relaxed_positions_A": [[1.21, 3.15, 6.63], [0.27, 4.5, 7.44], [3.47, 1.06, 7.26], [2.46, 2.56, 7.93], [3.65, 4.15, 8.27], [4.91, 0.73, 9.0], [1.52, 2.24, 9.59], [0.01, 3.86, 10.08], [3.73, 0.42, 10.9], [2.48, 1.87, 11.22], [3.47, 3.47, 11.75], [2.49, 5.06, 12.3], [1.24, 1.37, 12.61], [0.0, 3.08, 13.38], [1.51, 4.67, 13.93], [2.49, 1.11, 14.47], [3.73, 2.82, 15.25], [2.49, 4.28, 15.56], [0.98, 0.72, 16.11], [0.0, 2.31, 16.65], [1.24, 3.77, 16.96], [2.49, 0.34, 17.74], [3.99, 1.93, 18.28], [2.49, 3.51, 18.83], [1.24, 0.08, 19.6], [0.0, 1.54, 19.92], [0.98, 3.13, 20.46], [0.0, 4.72, 21.01], [3.73, 1.03, 21.32], [2.49, 2.74, 22.09], [3.99, 4.34, 22.64], [4.95, 0.74, 23.19], [1.21, 2.48, 23.93], [4.98, 3.95, 24.27], [3.45, 0.37, 24.82], [2.41, 1.96, 25.36], [3.64, 3.47, 25.64], [0.19, 0.19, 26.19], [1.79, 1.49, 27.11], [0.06, 2.66, 27.03], [3.7, 8.29, 6.63], [2.76, 9.65, 7.44], [0.98, 6.21, 7.26], [4.95, 7.71, 7.93], [1.17, 9.3, 8.27], [2.42, 5.88, 9.0], [4.0, 7.39, 9.59], [2.49, 9.0, 10.08], [1.24, 5.57, 10.9], [4.97, 7.02, 11.22], [0.98, 8.61, 11.75], [0.0, 10.2, 12.3], [3.73, 6.52, 12.61], [2.49, 8.23, 13.38], [3.99, 9.82, 13.93], [0.0, 6.26, 14.47], [1.24, 7.97, 15.25], [0.0, 9.43, 15.56], [3.47, 5.87, 16.11], [2.49, 7.46, 16.65], [3.73, 8.92, 16.96], [0.0, 5.49, 17.74], [1.51, 7.07, 18.28], [0.0, 8.66, 18.83], [3.73, 5.23, 19.6], [2.49, 6.69, 19.92], [3.47, 8.28, 20.46], [2.49, 9.86, 21.01], [1.24, 6.18, 21.32], [0.0, 7.89, 22.09], [1.51, 9.47, 22.63], [2.45, 5.9, 23.2], [3.73, 7.59, 23.96], [2.5, 9.06, 24.24], [1.0, 5.5, 24.88], [4.96, 7.09, 25.4], [1.21, 8.57, 25.61], [2.62, 5.33, 26.45], [4.32, 6.69, 27.21], [2.56, 7.85, 27.11], [4.95, 2.44, 49.31], [3.18, 3.66, 47.83], [3.3, 6.18, 47.85], [4.55, 2.41, 47.69], [2.1, 4.98, 47.36], [0.88, 6.27, 47.31], [0.77, 3.81, 47.28], [2.56, 4.98, 45.69], [4.2, 2.38, 45.83], [0.7, 6.04, 44.31], [1.02, 3.46, 44.3], [2.1, 4.91, 43.98], [4.58, 2.33, 44.05], [3.54, 3.81, 43.73], [3.17, 6.36, 43.69], [0.04, 2.23, 42.27], [1.68, 4.81, 42.28], [3.18, 3.25, 40.85], [3.54, 5.81, 40.82], [4.59, 2.14, 40.54], [2.1, 4.7, 40.54], [1.05, 6.18, 40.26], [0.68, 3.59, 40.22], [2.53, 4.6, 38.8], [4.17, 2.03, 38.81], [0.69, 5.62, 37.38], [1.05, 3.03, 37.35], [2.11, 4.5, 37.07], [4.59, 1.93, 37.07], [3.54, 3.4, 36.79], [3.17, 5.96, 36.76], [0.04, 1.82, 35.33], [1.68, 4.4, 35.34], [3.22, 2.97, 33.87], [3.44, 5.54, 33.86], [4.58, 1.8, 33.61], [2.09, 4.36, 33.56], [0.96, 5.76, 33.3], [0.74, 3.18, 33.31], [2.44, 4.29, 31.78], [4.18, 1.77, 31.87], [0.76, 5.53, 30.29], [0.94, 2.91, 30.24], [2.11, 4.32, 29.95], [4.57, 1.74, 30.17], [3.48, 3.08, 29.75], [3.3, 5.71, 29.85], [1.77, 4.41, 28.29], [4.95, 7.59, 49.31], [3.18, 8.81, 47.83], [3.3, 1.03, 47.85], [4.55, 7.56, 47.69], [2.1, 10.12, 47.36], [0.88, 1.12, 47.31], [0.77, 8.95, 47.28], [2.56, 10.12, 45.69], [4.2, 7.53, 45.83], [0.7, 0.89, 44.31], [1.02, 8.61, 44.3], [2.1, 10.06, 43.98], [4.58, 7.48, 44.05], [3.54, 8.96, 43.73], [3.17, 1.22, 43.69], [0.04, 7.37, 42.27], [1.68, 9.96, 42.28], [3.18, 8.4, 40.85], [3.54, 0.66, 40.82], [4.59, 7.28, 40.54], [2.1, 9.85, 40.54], [1.05, 1.03, 40.26], [0.68, 8.73, 40.22], [2.53, 9.74, 38.8], [4.17, 7.18, 38.81], [0.69, 0.47, 37.38], [1.05, 8.18, 37.35], [2.11, 9.65, 37.07], [4.59, 7.07, 37.07], [3.54, 8.55, 36.79], [3.17, 0.81, 36.76], [0.04, 6.97, 35.33], [1.68, 9.55, 35.34], [3.24, 8.13, 33.87], [3.43, 0.41, 33.88], [4.59, 6.94, 33.6], [2.09, 9.52, 33.58], [0.94, 0.61, 33.31], [0.74, 8.34, 33.32], [2.46, 9.53, 31.83], [4.19, 6.88, 31.87], [0.79, 0.41, 30.28], [0.99, 8.01, 30.42], [2.12, 9.44, 30.05], [4.6, 6.89, 30.13], [3.53, 8.28, 29.9], [3.33, 0.54, 29.78], [1.72, 9.23, 28.43]], "largest_force_eV_per_A": 0.099}, "notes_on_the_results": {"warnings": ["AlF₃'s bare levels, and so the dipole, are those of its partly filled plane, and may be far from a real surface's. So may the line-up, where the crystals hardly bond."]}, "run_times": ["structure search with the learned potential PET-MAD and D3 (176 atoms): 753 s on 16 vCPUs (AMD EPYC).", "r²SCAN+rVV10 potentials and edges of a bulk crystal in our DFT code, 2 runs (8 atoms): 5 to 9 s each on 16 vCPUs (AMD EPYC).", "HSE06 band edges of a bulk crystal in our DFT code, 2 runs (8 atoms): 9 to 10 s each on 16 vCPUs (AMD EPYC, Intel Xeon).", "r²SCAN+rVV10 relaxation of a slab in our DFT code, 5 runs (80 to 176 atoms): 45 to 840 s each on 16 vCPUs (AMD EPYC, Intel Xeon).", "r²SCAN+rVV10 single point of a slab in our DFT code, 5 runs (80 to 176 atoms): 32 to 83 s each on 16 vCPUs (AMD EPYC, Intel Xeon)."]}